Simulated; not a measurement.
{"material": "P6₃/mmc Zr₂InN(0001) on I4₁/amd ScVO₄(101)", "family": "metals on semiconductors and insulators", "design": {"substrate": "ScVO4", "film": "Zr2InN", "fit": 1}, "method": "One abrupt interface between two stoichiometric slabs in vacuum, at 0 K, with the film strained to the substrate. Indices are on the axes of each space group's standard setting. Each crystal was relaxed beforehand in r²SCAN+rVV10 in VASP. The learned potential PET-MAD ranked its faces and endings, and with D3 chose the arrangement, and but for magnetic metals and some other magnets set the film's thinning and inner displacements and each slab's far face, which DFT holds as they are. r²SCAN+rVV10 in our DFT code (PAW, 480 eV, dipole correction) relaxed up to 6 Å on each side of the interface, and the same atoms of each slab alone, for up to three pairs of endings. The values are those of the pair with the highest work of separation less the cost of its two cuts, which is the potential's less what the bare slabs gain in DFT. Band edges are those of the unstrained bulk crystals in HSE06, plus any spin–orbit shift from r²SCAN in VASP, lined up by the atoms' potentials in each slab's middle, and followed to the interface along any field there.", "check_against_measurements": {"summary": "The barriers were compared with published measurements on 249 pairs, whatever face was measured and with a pair's two barriers related by its measured gap, and were 0.45 eV off for electrons and 0.53 for holes (root mean square), with the largest misses on wide gaps. Their differences between two substrates under one metal beat predicting none, though for electrons only narrowly without the gaps of over 5 eV, but those between two metals on one substrate didn't: they were 0.44 eV off against 0.38, though 70% of those measured at 0.2 eV or more had the right sign. The works were compared with those of 62 pairs, mostly from liquid drops on ceramics or glass and then raised by 28% (the median by which the solid metals' calculated surface energies exceed their liquids' measured surface tensions), and were 0.76 J/m² too high on average, most of all on nitrides, SiC and diamond, and their differences were worse than predicting none (1.04 against 0.54 J/m²). The dipole is unchecked. Where two metals' barriers were calculated to differ by 0.65 eV or more, the measured difference was typically a third of that, so a ranking of metals is the calculation's, and may not hold in real contacts. The 25 electron barriers that were calculated at 0.6 eV or less, with 1.5 eV or more for holes, were 0.5 eV too low on average. About a fifth of the library was added after this comparison: most of its magnets, ordered alloys and semimetals, every crystal of over 24 atoms, and those with Pr, Nd or a noble gas. Eleven electron barriers with those metals, seven of them Cr's, were then 0.77 eV off, or 0.43 without Cr on BN, which was 2.2 eV too low. Three more were stopped unfinished.", "properties": {"electron barrier": {"bar": "missed, with an error in a change of substrate of 0.63 eV, against a bar of 0.40 and 1.31 for predicting no change", "least_change_taken_as_resolved": "0.65 eV"}, "hole barrier": {"bar": "missed, with an error in a change of substrate of 0.80 eV, against a bar of 0.40 and 1.71 for predicting no change", "least_change_taken_as_resolved": "0.8 eV"}}, "failed": {"a barrier's change between two metals on one substrate": "an error of 0.44 eV, against a bar of 0.40 and 0.38 for predicting no change", "work of separation": "an error in a change of 1.04 J/m², against a bar of 0.45 and 0.54 for predicting no change"}}, "known_limit": "Against measurements of liquid metals on crystals with a gap, this method's works of separation did worse than predicting no change. They are those of ideal, clean faces, and can be many times the measured ones, above all on diamond, SiC and nitrides.", "warnings": ["Nothing tests how far the two crystals would react in time, or whether this interface could be grown. Other faces, endings or oxygen contents can give very different values."], "caution": "Some of these results are doubtful; see the notes after them.", "substrate": {"formula": "ScVO4", "space_group": "I4_1/amd", "lattice_lengths_A": [6.775, 6.775, 6.118], "face": "(101)", "cells_in_the_ending": 1, "outer_planes_before_relaxing": "Sc, O₃ at 0.4 Å, VO at 1.1 Å, VO at 2.3 Å", "on_the_relaxed_bare_face": "each element's outermost atom lies at a depth of 0.0 Å for O, 0.2 Å for Sc and 0.8 Å for V", "hse06_gap_eV": 4.14, "r2scan_rvv10_gap_without_spin_orbit_coupling_eV": 2.99, "spin_orbit_coupling_included": false, "bare_ionisation_energy_eV": 7.41, "bare_electron_affinity_eV": 3.27}, "film": {"formula": "Zr2InN", "space_group": "P6_3/mmc", "lattice_lengths_A": [3.285, 3.285, 14.876], "face": "(0001)", "cells_in_the_ending": 1, "outer_planes_before_relaxing": "Zr, N at 1.3 Å, Zr at 2.5 Å", "on_the_relaxed_bare_face": "each element's outermost atom lies at a depth of 0.0 Å for Zr, 1.2 Å for N and 4.9 Å for In", "note": "The lattice lengths are the unstrained crystal's, and the bare levels the strained film's.", "bare_work_function_eV": 4.57}, "fit": "10 cells of Zr₂InN(0001) on 3 of ScVO₄(101), with [1-100] along [1-1-1], in 92.8 Å² and 224 atoms; the film is strained by +1.9% and −2.6% in the plane and +0.3% along its normal", "values": {"electron_barrier_eV": 0.11, "hole_barrier_eV": 4.03, "work_of_separation_J_per_m2": 4.43, "shortest_distance_across_A": 2.01, "interface_dipole_eV": 1.19}, "standard_errors": {"electron_barrier_eV": 0.2, "hole_barrier_eV": 0.2, "interface_dipole_eV": 0.2}, "definitions": {"electron_barrier_eV": "The substrate's conduction edge less the Fermi level.", "hole_barrier_eV": "The Fermi level less the substrate's valence edge.", "work_of_separation_J_per_m2": "The energy to part the interface into two relaxed slabs, with the film still strained.", "shortest_distance_across_A": "The shortest distance between an atom of the substrate and one of the film.", "interface_dipole_eV": "How far joining raises the film's levels against the substrate's, from where a common vacuum level puts them.", "standard_errors": "Rough allowances for tied endings, a field in a slab, charge in r²SCAN's bands or a semimetal's gap on the k-mesh. They aren't statistical, and leave out the method's own error."}, "search": ["the learned potential PET-MAD, with D3's dispersion, relaxed 32 placings of 2 pairs of endings, and has a work of separation of 3.66 J/m² for this one", "ScVO₄ ends, before relaxing and in one cell of its face, in Sc, O₃ at 0.4 Å, VO at 1.1 Å, VO at 2.3 Å", "Zr₂InN ends, before relaxing and in one cell of its face, in Zr, N at 1.3 Å, Zr at 2.5 Å"], "other_endings": [], "bonding": "shortest distance across 2.01 Å (Zr–O, the film's atom first); contacts within 1.17 times their covalent radii and 0.7 Å of both atoms' shortest: Zr–O 34.5 per nm² at 2.01–2.57 Å, Zr–V 1.1 per nm² at 2.62 Å", "structure": {"cell_A": [[5.684, 0.0, 0.0], [-0.746, 16.321, 0.0], [0.0, 0.0, 44.8]], "symbols": "Sc O O O O V V O O O O Sc Sc O O O O V V O O O O Sc Sc O O O O V V O O O O Sc Sc O O O O V V O O O O Sc Sc O O O O V V O O O O Sc Sc O O O O V V O O O O Sc Sc O O O O V V O O O O Sc Sc O O O O V V O O O O Sc Sc O O O O V V O O O O Sc Sc O O O O V V O O O O Sc Sc O O O O V V O O O O Sc Sc O O O O V V O O O O Sc In Zr N Zr In Zr N Zr In Zr N Zr In Zr N Zr In Zr N Zr In Zr N Zr In Zr N Zr In Zr N Zr In Zr N Zr In Zr N Zr In Zr N Zr In Zr N Zr In Zr N Zr In Zr N Zr In Zr N Zr In Zr N Zr In Zr N Zr In Zr N Zr In Zr N Zr In Zr N Zr", "substrate_atoms": 144, "positions_from_the_learned_potential_A": [[1.3, 0.97, 7.38], [5.57, 2.42, 7.14], [3.92, 4.63, 7.14], [1.24, 5.14, 7.65], [2.87, 2.13, 7.84], [4.25, 3.16, 7.91], [1.34, 5.21, 9.3], [1.1, 0.82, 9.39], [4.39, 3.26, 9.64], [3.98, 0.38, 10.05], [1.52, 3.7, 10.05], [2.61, 1.94, 10.36], [5.36, 3.98, 11.47], [2.27, 0.04, 11.84], [0.7, 2.16, 11.84], [3.55, 2.64, 12.07], [1.18, 5.09, 12.55], [0.9, 0.67, 12.62], [3.74, 2.78, 13.75], [5.11, 3.79, 13.82], [1.09, 0.81, 14.31], [2.37, 3.39, 14.57], [3.93, 1.29, 14.57], [0.9, 4.89, 14.89], [2.1, 1.56, 16.02], [0.62, 3.05, 16.35], [4.75, 5.15, 16.35], [0.26, 0.19, 16.61], [3.57, 2.65, 17.09], [4.94, 3.67, 17.16], [0.45, 0.33, 18.3], [1.82, 1.35, 18.36], [5.12, 3.77, 18.86], [4.8, 0.93, 19.23], [2.27, 4.21, 19.04], [3.31, 2.47, 19.37], [0.65, 4.1, 20.44], [3.38, 0.02, 21.55], [1.9, 2.4, 21.0], [4.51, 3.23, 21.2], [0.44, 0.02, 21.67], [1.82, 0.99, 22.34], [3.79, 4.7, 22.37], [4.62, 4.72, 24.08], [0.51, 2.17, 23.31], [2.12, 4.86, 23.78], [3.26, 1.83, 23.59], [4.73, 1.5, 22.13], [2.95, 6.41, 7.38], [1.53, 7.86, 7.14], [-0.12, 10.07, 7.14], [2.88, 10.58, 7.65], [4.52, 7.57, 7.84], [0.21, 8.6, 7.91], [2.98, 10.65, 9.3], [2.74, 6.26, 9.39], [0.35, 8.7, 9.64], [-0.06, 5.82, 10.05], [3.16, 9.14, 10.05], [4.25, 7.38, 10.36], [1.33, 9.42, 11.47], [3.92, 5.48, 11.84], [2.35, 7.6, 11.84], [5.2, 8.08, 12.07], [2.82, 10.53, 12.55], [2.55, 6.11, 12.62], [-0.3, 8.22, 13.75], [1.07, 9.23, 13.82], [2.74, 6.25, 14.31], [4.02, 8.83, 14.57], [-0.1, 6.73, 14.57], [2.55, 10.33, 14.89], [3.74, 7.0, 16.02], [2.27, 8.49, 16.35], [0.71, 10.59, 16.35], [1.9, 5.63, 16.61], [5.22, 8.09, 17.09], [0.9, 9.11, 17.16], [2.1, 5.77, 18.3], [3.46, 6.79, 18.36], [1.02, 9.14, 18.88], [0.71, 6.3, 19.13], [3.88, 9.64, 18.92], [5.04, 7.84, 19.2], [2.33, 9.68, 20.38], [5.38, 5.58, 21.57], [4.37, 8.4, 21.06], [1.41, 8.25, 21.51], [2.68, 5.76, 21.33], [3.86, 7.08, 22.25], [0.03, 9.14, 22.4], [1.43, 10.07, 23.89], [2.71, 7.65, 23.67], [4.69, 9.72, 23.92], [5.28, 7.31, 23.53], [1.24, 6.47, 22.55], [4.6, 11.85, 7.38], [3.18, 13.3, 7.14], [1.53, 15.51, 7.14], [4.53, 16.02, 7.65], [0.48, 13.01, 7.84], [1.86, 14.04, 7.91], [4.63, 16.09, 9.3], [4.39, 11.7, 9.39], [2.0, 14.14, 9.64], [1.59, 11.26, 10.05], [4.81, 14.58, 10.05], [0.22, 12.82, 10.36], [2.97, 14.86, 11.47], [-0.12, 10.92, 11.84], [3.99, 13.04, 11.84], [1.16, 13.52, 12.07], [4.47, 15.97, 12.55], [4.19, 11.55, 12.62], [1.35, 13.66, 13.75], [2.72, 14.67, 13.82], [4.38, 11.69, 14.31], [-0.02, 14.27, 14.57], [1.54, 12.17, 14.57], [4.19, 15.77, 14.89], [-0.3, 12.44, 16.02], [3.91, 13.93, 16.35], [2.35, 16.03, 16.35], [3.55, 11.07, 16.61], [1.18, 13.53, 17.09], [2.55, 14.55, 17.16], [3.74, 11.21, 18.3], [5.11, 12.23, 18.36], [2.74, 14.59, 18.9], [2.32, 11.72, 19.14], [-0.1, 15.1, 19.09], [1.0, 13.34, 19.36], [3.98, 15.02, 20.55], [0.61, 10.8, 21.36], [-0.4, 13.35, 21.06], [2.41, 13.71, 21.44], [3.41, 10.88, 21.53], [4.85, 11.92, 22.0], [2.0, 15.0, 22.87], [3.73, 14.88, 23.99], [3.89, 12.18, 23.65], [0.9, 16.23, 24.07], [1.1, 13.31, 23.96], [1.99, 11.96, 22.46], [4.3, 4.91, 37.66], [3.27, 6.53, 35.16], [2.4, 4.89, 33.93], [4.29, 4.9, 32.66], [3.26, 6.49, 30.19], [4.35, 4.9, 27.79], [2.54, 4.88, 26.55], [3.42, 6.39, 25.14], [4.15, 8.17, 37.66], [3.12, 9.79, 35.16], [2.25, 8.16, 33.93], [4.14, 8.16, 32.66], [3.12, 9.75, 30.19], [4.18, 8.16, 27.69], [2.24, 8.19, 26.43], [3.07, 9.72, 25.15], [1.38, 6.54, 37.66], [0.35, 8.16, 35.16], [5.16, 6.53, 33.93], [1.37, 6.53, 32.66], [0.35, 8.12, 30.19], [1.44, 6.57, 27.69], [5.25, 6.5, 26.43], [0.32, 8.33, 25.19], [4.0, 11.43, 37.66], [2.97, 13.06, 35.16], [2.1, 11.42, 33.93], [3.99, 11.42, 32.66], [2.97, 13.02, 30.19], [3.98, 11.45, 27.66], [2.03, 11.45, 26.35], [2.92, 13.18, 25.26], [1.23, 9.8, 37.66], [0.2, 11.42, 35.16], [5.01, 9.79, 33.93], [1.22, 9.79, 32.66], [0.2, 11.39, 30.19], [1.24, 9.87, 27.73], [5.05, 9.85, 26.5], [-0.0, 11.45, 24.89], [3.85, 14.7, 37.66], [3.56, 0.0, 35.16], [1.95, 14.69, 33.93], [3.84, 14.69, 32.66], [2.82, 16.28, 30.19], [3.8, 14.7, 27.74], [1.88, 14.76, 26.44], [3.53, 0.11, 25.2], [1.08, 13.07, 37.66], [0.05, 14.69, 35.16], [4.86, 13.05, 33.93], [1.07, 13.06, 32.66], [0.05, 14.65, 30.19], [1.03, 13.06, 27.7], [4.85, 13.06, 26.39], [-0.11, 14.72, 25.18], [4.45, 1.64, 37.66], [3.41, 3.26, 35.16], [2.54, 1.63, 33.93], [4.44, 1.63, 32.66], [3.41, 3.23, 30.19], [4.43, 1.63, 27.73], [2.51, 1.64, 26.51], [3.42, 3.27, 25.2], [1.68, 0.01, 37.66], [0.65, 1.63, 35.16], [4.72, 16.32, 33.93], [1.67, 0.0, 32.66], [0.65, 1.59, 30.19], [0.92, 16.3, 27.76], [5.45, 0.0, 26.49], [0.68, 1.61, 25.26], [1.53, 3.27, 37.66], [0.5, 4.9, 35.16], [5.31, 3.26, 33.93], [1.52, 3.26, 32.66], [0.5, 4.86, 30.19], [1.55, 3.26, 27.76], [5.32, 3.25, 26.48], [0.62, 4.83, 25.31]], "relaxed_positions_A": [[1.3, 0.97, 7.38], [5.57, 2.42, 7.14], [3.92, 4.63, 7.14], [1.24, 5.14, 7.65], [2.87, 2.13, 7.84], [4.25, 3.16, 7.91], [1.34, 5.21, 9.3], [1.1, 0.82, 9.39], [4.39, 3.26, 9.64], [3.98, 0.38, 10.05], [1.52, 3.7, 10.05], [2.61, 1.94, 10.36], [5.36, 3.98, 11.47], [2.27, 0.04, 11.84], [0.7, 2.16, 11.84], [3.55, 2.64, 12.07], [1.18, 5.09, 12.55], [0.9, 0.67, 12.62], [3.74, 2.78, 13.75], [5.11, 3.79, 13.82], [1.09, 0.81, 14.31], [2.37, 3.39, 14.57], [3.93, 1.29, 14.57], [0.9, 4.89, 14.89], [2.1, 1.56, 16.02], [0.62, 3.05, 16.35], [4.75, 5.15, 16.35], [0.26, 0.19, 16.61], [3.57, 2.65, 17.09], [4.94, 3.67, 17.16], [0.45, 0.33, 18.3], [1.82, 1.35, 18.36], [5.05, 3.82, 18.85], [4.79, 1.0, 19.22], [2.12, 4.24, 19.08], [3.29, 2.55, 19.2], [0.26, 4.71, 20.47], [3.27, 0.42, 21.4], [0.98, 2.95, 21.42], [3.96, 3.47, 21.07], [0.53, 0.19, 21.49], [1.84, 1.47, 22.41], [2.49, 3.69, 22.27], [4.48, 5.53, 23.88], [0.16, 1.67, 23.6], [1.8, 4.21, 24.03], [3.48, 2.45, 23.46], [4.8, 1.79, 21.89], [2.95, 6.41, 7.38], [1.53, 7.86, 7.14], [-0.12, 10.07, 7.14], [2.88, 10.58, 7.65], [4.52, 7.57, 7.84], [0.21, 8.6, 7.91], [2.98, 10.65, 9.3], [2.74, 6.26, 9.39], [0.35, 8.7, 9.64], [-0.06, 5.82, 10.05], [3.16, 9.14, 10.05], [4.25, 7.38, 10.36], [1.33, 9.42, 11.47], [3.92, 5.48, 11.84], [2.35, 7.6, 11.84], [5.2, 8.08, 12.07], [2.82, 10.53, 12.55], [2.55, 6.11, 12.62], [-0.3, 8.22, 13.75], [1.07, 9.23, 13.82], [2.74, 6.25, 14.31], [4.02, 8.83, 14.57], [-0.1, 6.73, 14.57], [2.55, 10.33, 14.89], [3.74, 7.0, 16.02], [2.27, 8.49, 16.35], [0.71, 10.59, 16.35], [1.9, 5.63, 16.61], [5.22, 8.09, 17.09], [0.9, 9.11, 17.16], [2.1, 5.77, 18.3], [3.46, 6.79, 18.36], [1.02, 9.21, 18.86], [0.73, 6.44, 19.09], [3.8, 9.69, 19.11], [4.94, 7.92, 19.32], [1.96, 10.08, 20.42], [4.89, 6.39, 21.09], [2.69, 8.37, 21.46], [-0.02, 8.92, 21.1], [1.87, 5.51, 21.64], [3.62, 6.94, 22.48], [-1.44, 9.2, 22.28], [1.72, 10.74, 23.92], [1.9, 7.2, 23.84], [4.92, 10.29, 23.68], [5.15, 7.84, 23.46], [0.88, 7.28, 22.0], [4.6, 11.85, 7.38], [3.18, 13.3, 7.14], [1.53, 15.51, 7.14], [4.53, 16.02, 7.65], [0.48, 13.01, 7.84], [1.86, 14.04, 7.91], [4.63, 16.09, 9.3], [4.39, 11.7, 9.39], [2.0, 14.14, 9.64], [1.59, 11.26, 10.05], [4.81, 14.58, 10.05], [0.22, 12.82, 10.36], [2.97, 14.86, 11.47], [-0.12, 10.92, 11.84], [3.99, 13.04, 11.84], [1.16, 13.52, 12.07], [4.47, 15.97, 12.55], [4.19, 11.55, 12.62], [1.35, 13.66, 13.75], [2.72, 14.67, 13.82], [4.38, 11.69, 14.31], [-0.02, 14.27, 14.57], [1.54, 12.17, 14.57], [4.19, 15.77, 14.89], [-0.3, 12.44, 16.02], [3.91, 13.93, 16.35], [2.35, 16.03, 16.35], [3.55, 11.07, 16.61], [1.18, 13.53, 17.09], [2.55, 14.55, 17.16], [3.74, 11.21, 18.3], [5.11, 12.23, 18.36], [2.72, 14.68, 18.87], [2.34, 11.84, 19.08], [-0.14, 15.12, 19.09], [0.98, 13.35, 19.44], [3.81, 15.31, 20.54], [0.76, 11.64, 21.12], [-0.52, 13.9, 21.49], [2.21, 14.03, 21.24], [3.53, 10.98, 21.62], [4.98, 12.23, 22.13], [1.07, 15.29, 22.2], [4.15, 15.46, 24.09], [4.0, 12.58, 23.76], [1.57, 16.42, 23.72], [1.41, 13.85, 23.9], [2.16, 12.37, 22.49], [4.61, 5.71, 37.57], [3.58, 7.33, 35.07], [2.71, 5.69, 33.84], [4.6, 5.7, 32.57], [3.58, 7.29, 30.1], [4.63, 5.71, 27.63], [2.73, 5.74, 26.36], [3.67, 7.34, 25.06], [4.46, 8.97, 37.57], [3.43, 10.59, 35.07], [2.56, 8.96, 33.84], [4.45, 8.96, 32.57], [3.43, 10.55, 30.1], [4.47, 8.97, 27.56], [2.5, 8.99, 26.26], [3.42, 10.67, 25.14], [1.7, 7.34, 37.57], [0.66, 8.96, 35.07], [5.48, 7.33, 33.84], [1.69, 7.33, 32.57], [0.66, 8.92, 30.1], [1.71, 7.36, 27.6], [5.55, 7.36, 26.33], [0.64, 9.03, 24.95], [4.31, 12.24, 37.57], [3.28, 13.86, 35.07], [2.41, 12.22, 33.84], [4.3, 12.23, 32.57], [3.28, 13.82, 30.1], [4.31, 12.22, 27.63], [2.31, 12.22, 26.33], [3.23, 13.94, 25.2], [1.55, 10.6, 37.57], [0.51, 12.23, 35.07], [5.33, 10.59, 33.84], [1.54, 10.59, 32.57], [0.51, 12.19, 30.1], [1.53, 10.61, 27.62], [5.38, 10.59, 26.35], [0.39, 12.18, 24.98], [4.16, 15.5, 37.57], [3.88, 0.8, 35.07], [2.26, 15.49, 33.84], [4.16, 15.49, 32.57], [3.13, 17.08, 30.1], [4.15, 15.49, 27.67], [2.27, 15.55, 26.36], [3.97, 0.8, 24.98], [1.4, 13.87, 37.57], [0.37, 15.49, 35.07], [5.18, 13.86, 33.84], [1.39, 13.86, 32.57], [0.36, 15.45, 30.1], [1.36, 13.85, 27.64], [5.17, 13.84, 26.35], [0.32, 15.45, 25.12], [4.76, 2.44, 37.57], [3.73, 4.07, 35.07], [2.86, 2.43, 33.84], [4.75, 2.43, 32.57], [3.73, 4.03, 30.1], [4.75, 2.44, 27.61], [2.83, 2.43, 26.38], [3.68, 4.08, 25.16], [1.99, 0.81, 37.57], [0.96, 2.43, 35.07], [5.03, 17.12, 33.84], [1.98, 0.8, 32.57], [0.96, 2.39, 30.1], [1.25, 17.11, 27.62], [5.77, 0.78, 26.36], [0.98, 2.53, 25.22], [1.84, 4.07, 37.57], [0.81, 5.7, 35.07], [5.63, 4.06, 33.84], [1.84, 4.07, 32.57], [0.81, 5.66, 30.1], [1.83, 4.09, 27.68], [5.64, 4.11, 26.37], [0.78, 5.72, 25.1]], "largest_force_eV_per_A": 0.028}, "notes_on_the_results": {"warnings": ["The Fermi level has reached r²SCAN's own conduction band, whose carriers hold it back, so the barriers are less sure. The edges are read just behind the relaxed atoms.", "The joined cell has rearranged, moving an atom of Sc in ScVO₄ by 2.9 Å, and another search could end elsewhere.", "The crystals have begun to react or mix, and the values include that. These atoms have lost at least half of their shortest bonds to their own crystal, and are bonded to the other: 4 O of ScVO₄ (from V to Zr)."]}, "run_times": ["structure search with the learned potential PET-MAD and D3 (224 atoms): 849 s on 16 vCPUs (AMD EPYC).", "r²SCAN+rVV10 potentials and edges of a bulk crystal in our DFT code (12 atoms): 7 s on 16 vCPUs (AMD EPYC).", "HSE06 band edges of a bulk crystal in our DFT code (12 atoms): 10 s on 16 vCPUs (AMD EPYC).", "r²SCAN+rVV10 relaxation of a slab in our DFT code, 4 runs (80 to 224 atoms): 171 to 3,838 s each on 16 vCPUs (AMD EPYC, Intel Xeon).", "r²SCAN+rVV10 single point of a slab in our DFT code (224 atoms): 194 s on 60 vCPUs (Intel Xeon).", "r²SCAN+rVV10 single point of a slab in our DFT code, 2 runs (80 to 144 atoms): 77 to 263 s each on 16 vCPUs (AMD EPYC, Intel Xeon)."]}